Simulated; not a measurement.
{"series": "Core-level shifts of the host's atoms around a guest on a site of Si next to Sb on a site of Si in SiGe, ordered as zinc blende (the real alloy is random)", "what_changes": "the guest and the charge, and with them at times the shape or the kind of site", "about": "These values are gathered from the members' own records, and the series may have further members that aren't given here. A pair of members is compared in the methods that have both. The methods disagree on it if two put it in opposite orders, each by more than any stated margin, and it's otherwise too close to tell if one is within that margin. Signs are counted likewise. A percentage is null where the mean size is within the margin. Agreement between methods doesn't show that they're right.", "quantities": [{"quantity": "the Ge 2p shift of the defect's own Ge, or else of the one whose bonds it changes most, or if our count of bonds finds none, of the one within 5.5 Å that has the largest initial-state shift, against its own site in the perfect crystal (or, if it's on none, the mean of the sites), in eV", "methods_and_checks": ["Each is a ΔSCF shift in VASP, with a whole core hole, on r²SCAN's structure in a cell of 216 sites, and is positive for a higher binding energy. A small v is a vacancy. This method missed its lab check: r²SCAN's shifts of hosts' atoms were a mean 56% off those measured for the same bonds at surfaces, at interfaces and in films, mostly too large at charged defects and too small at neutral ones, and its shifts of guests were 89% off. That of Si–H in silicon had the wrong sign, and no metal's line was checked. With one k-point, atoms that should be alike beside a deep defect in silicon can differ in their places and shifts, and the most shifted of them is the one given. This host's narrow gap probably gives it the same error."], "members": [{"member": "B_Si–Sb_Si(0)", "note": "The Ge is on or near a site of its own, 2.1 Å from the nearest part of the defect, and has 1 B at 2.12 Å, 2 Si at 2.42 Å and 1 Sb at 2.64 Å.", "r²SCAN": 0.16, "HSE06": 0.18, "PBEsol": 0.15}, {"member": "Ga_Si–Sb_Si(0)", "note": "The Ge is on or near a site of its own, 2.4 Å from the nearest part of the defect, and has 2 Si at 2.38 Å, 1 Ga at 2.41 Å and 1 Sb at 2.61 Å.", "r²SCAN": -0.09, "HSE06": -0.08, "PBEsol": -0.08}], "agreement": {"margin": 0.1, "all methods": {"on_each_member's_sign": {"agree": 1, "disagree": 0, "too_close_to_tell": 1}, "on_each_pair's_order": {"agree": 1, "disagree": 0}}, "HSE06 against r²SCAN": {"on_each_member's_sign": {"agree": 1, "disagree": 0, "too_close_to_tell": 1}, "on_each_pair's_order": {"agree": 1, "disagree": 0}, "mean_difference": 0.015, "mean_absolute_difference_as_percent_of_the_mean_size": 12.0, "mean_absolute_difference_in_changes_between_members_as_percent_of_their_mean_size": 4.0}, "PBEsol against r²SCAN": {"on_each_member's_sign": {"agree": 1, "disagree": 0, "too_close_to_tell": 1}, "on_each_pair's_order": {"agree": 1, "disagree": 0}, "mean_difference": 0.0, "mean_absolute_difference_as_percent_of_the_mean_size": 8.0, "mean_absolute_difference_in_changes_between_members_as_percent_of_their_mean_size": 8.0}}}]}